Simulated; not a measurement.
{"material": "Pnnm PtO₂(100) on Ibam Ba₂ZnAs₂(010)", "family": "junctions of semiconductors and insulators", "design": {"substrate": "Ba2ZnAs2", "film": "PtO2", "fit": 1}, "method": "One abrupt interface between two stoichiometric slabs in vacuum, at 0 K, with the film strained to the substrate. Indices are on the axes of each space group's standard setting. Each crystal was relaxed beforehand in r²SCAN+rVV10 in VASP. The learned potential PET-MAD ranked its faces and endings, and with D3 chose the arrangement, and but for magnetic metals and some other magnets set the film's thinning and inner displacements and each slab's far face, which DFT holds as they are. r²SCAN+rVV10 in our DFT code (PAW, 480 eV, dipole correction) relaxed up to 6 Å on each side of the interface, and the same atoms of each slab alone, for up to three pairs of endings. The values are those of the pair with the highest work of separation less the cost of its two cuts, which is the potential's less what the bare slabs gain in DFT. Band edges are those of the unstrained bulk crystals in HSE06, plus any spin–orbit shift from r²SCAN in VASP, lined up by the atoms' potentials in each slab's middle, and followed to the interface along any field there.", "check_against_measurements": {"summary": "The valence offsets were compared with published measurements on 103 pairs, whatever face was measured, and the conduction offsets on 40, many of them derived from measured gaps. They were 0.91 and 0.93 eV off (root mean square). Half of the valence offsets were within 0.38 eV, but 19 missed by over 1 eV, and the worst by 3.9 eV. Sorted afterwards, those with a face that is said to be made neutral by a partly filled plane, or with a warning of a field, did no better than predicting no change, and those with a gap of over 6 eV were about 1.2 eV off. The work and the dipole are unchecked. About a fifth of the library was added after this comparison: most of its magnets, ordered alloys and semimetals, every crystal of over 24 atoms, and those with Pr, Nd or a noble gas.", "properties": {"valence offset": {"bar": "missed, with a mean error in a change of 0.92 eV, against a bar of 0.35 and 1.76 for predicting no change", "least_change_taken_as_resolved": "0.95 eV"}, "conduction offset": {"bar": "missed, with a mean error in a change of 0.70 eV, against a bar of 0.35 and 1.42 for predicting no change", "least_change_taken_as_resolved": "0.95 eV"}}}, "known_limit": "Our DFT code often warns that a k-mesh, which is shifted off Γ, lacks the crystal's symmetry. For 107 bulk crystals with that warning, the HSE06 gaps were within 0.1 eV of VASP's. Its effect on the slabs is untested.", "warnings": ["Nothing tests how far the two crystals would react in time, or whether this interface could be grown. Other faces, endings or oxygen contents can give very different values."], "caution": "Some of these results are doubtful; see the notes after them.", "substrate": {"formula": "Ba2ZnAs2", "space_group": "Ibam", "lattice_lengths_A": [6.881, 13.437, 6.543], "face": "(010)", "cells_in_the_ending": 1, "outer_planes_before_relaxing": "Ba₂, As₂ at 0.4 Å, Zn₂ at 1.9 Å", "on_the_relaxed_bare_face": "each element's outermost atom lies at a depth of 0.0 Å for Ba, 0.4 Å for As and 1.9 Å for Zn", "hse06_gap_eV": 1.12, "r2scan_rvv10_gap_without_spin_orbit_coupling_eV": 0.87, "spin_orbit_coupling_included": true, "bare_ionisation_energy_eV": 2.94, "bare_electron_affinity_eV": 1.83}, "film": {"formula": "PtO2", "space_group": "Pnnm", "lattice_lengths_A": [4.501, 4.525, 3.154], "face": "(100)", "cells_in_the_ending": 1, "outer_planes_before_relaxing": "O, Pt at 0.6 Å, O at 1.3 Å, O at 2.3 Å", "on_the_relaxed_bare_face": "each element's outermost atom lies at a depth of 0.0 Å for O and 0.9 Å for Pt", "note": "The lattice lengths are the unstrained crystal's, and the bare levels the strained film's.", "hse06_gap_eV": 2.11, "r2scan_rvv10_gap_without_spin_orbit_coupling_eV": 0.87, "spin_orbit_coupling_included": true, "bare_ionisation_energy_eV": 7.99, "bare_electron_affinity_eV": 5.88}, "fit": "6 cells of PtO₂(100) on 2 of Ba₂ZnAs₂(010), with [001] along [001], in 90.0 Å² and 260 atoms; the film is strained by +3.7% and +1.4% in the plane and −2.9% along its normal", "values": {"valence_offset_eV": -0.8, "conduction_offset_eV": 0.2, "work_of_separation_J_per_m2": 1.92, "shortest_distance_across_A": 1.86, "interface_dipole_eV": 4.25, "alignment": "straddling (type I), with the lower conduction edge in Ba₂ZnAs₂ and the higher valence edge in Ba₂ZnAs₂"}, "standard_errors": {}, "definitions": {"valence_offset_eV": "The film's valence edge less the substrate's.", "conduction_offset_eV": "The film's conduction edge less the substrate's.", "work_of_separation_J_per_m2": "The energy to part the interface into two relaxed slabs, with the film still strained.", "shortest_distance_across_A": "The shortest distance between an atom of the substrate and one of the film.", "interface_dipole_eV": "How far joining raises the film's levels against the substrate's, from where a common vacuum level puts them."}, "search": ["the learned potential PET-MAD, with D3's dispersion, relaxed 32 placings, and has a work of separation of 1.89 J/m² for this one", "Ba₂ZnAs₂ ends, before relaxing and in one cell of its face, in Ba₂, As₂ at 0.4 Å, Zn₂ at 1.9 Å", "PtO₂ ends, before relaxing and in one cell of its face, in O, Pt at 0.6 Å, O at 1.3 Å, O at 2.3 Å"], "other_endings": [], "bonding": "shortest distance across 1.86 Å (O–As, the film's atom first); contacts within 1.17 times their covalent radii and 0.7 Å of both atoms' shortest: O–As 1.1 per nm² at 1.86 Å, O–Ba 13.3 per nm² at 2.44–3.24 Å, Pt–As 1.1 per nm² at 2.58 Å, Pt–Ba 5.6 per nm² at 2.90–3.13 Å", "structure": {"cell_A": [[6.543, 0.0, 0.0], [0.0, 13.761, 0.0], [0.0, 0.0, 60.48]], "symbols": "Ba Ba As As Zn Zn As As Ba Ba Ba Ba As As Zn Zn As As Ba Ba Ba Ba As As Zn Zn As As Ba Ba Ba Ba As As Zn Zn As As Ba Ba Ba Ba As As Zn Zn As As Ba Ba Ba Ba As As Zn Zn As As Ba Ba Ba Ba As As Zn Zn As As Ba Ba Ba Ba As As Zn Zn As As Ba Ba O Pt O O Pt O O Pt O O Pt O O Pt O O Pt O O Pt O O Pt O O Pt O O Pt O O Pt O O Pt O O Pt O O Pt O O Pt O O Pt O O Pt O O Pt O O Pt O O Pt O O Pt O O Pt O O Pt O O Pt O O Pt O O Pt O O Pt O O Pt O O Pt O O Pt O O Pt O O Pt O O Pt O O Pt O O Pt O O Pt O O Pt O O Pt O O Pt O O Pt O O Pt O O Pt O O Pt O O Pt O O Pt O O Pt O O Pt O O Pt O O Pt O O Pt O O Pt O O Pt O O Pt O O Pt O O Pt O O Pt O O Pt O O Pt O O Pt O O Pt O", "substrate_atoms": 80, "positions_from_the_learned_potential_A": [[6.54, 5.43, 6.65], [3.27, 1.46, 6.65], [3.27, 4.83, 7.1], [6.54, 2.06, 7.1], [1.64, 3.45, 8.54], [4.91, 3.45, 8.54], [3.27, 2.05, 9.93], [6.54, 4.84, 9.93], [6.54, 1.34, 10.39], [3.27, 5.55, 10.39], [3.27, 2.1, 13.33], [0.0, 4.78, 13.33], [6.54, 1.39, 13.76], [3.27, 5.5, 13.76], [4.91, 6.88, 15.2], [1.64, 6.88, 15.2], [0.0, 5.5, 16.65], [3.27, 1.39, 16.65], [3.27, 4.78, 17.07], [6.54, 2.1, 17.07], [0.0, 5.54, 20.05], [3.27, 1.34, 20.05], [3.27, 4.83, 20.47], [6.54, 2.06, 20.47], [1.64, 3.44, 21.92], [4.91, 3.44, 21.92], [3.27, 2.06, 23.36], [0.0, 4.83, 23.36], [6.54, 1.34, 23.79], [3.27, 5.54, 23.79], [3.21, 1.89, 26.97], [6.44, 4.55, 26.69], [6.46, 1.31, 27.3], [3.17, 5.31, 27.05], [5.17, 13.66, 29.04], [2.17, 13.11, 29.73], [6.44, 5.68, 29.67], [3.83, 1.06, 30.76], [3.16, 5.57, 31.05], [0.52, 2.18, 30.8], [6.54, 12.31, 6.65], [3.27, 8.34, 6.65], [3.27, 11.71, 7.1], [6.54, 8.94, 7.1], [1.64, 10.33, 8.54], [4.91, 10.33, 8.54], [3.27, 8.93, 9.93], [6.54, 11.72, 9.93], [6.54, 8.22, 10.39], [3.27, 12.43, 10.39], [3.27, 8.98, 13.33], [0.0, 11.66, 13.33], [6.54, 8.27, 13.76], [3.27, 12.38, 13.76], [4.91, 13.76, 15.2], [1.64, 13.76, 15.2], [0.0, 12.38, 16.65], [3.27, 8.27, 16.65], [3.27, 11.66, 17.07], [6.54, 8.98, 17.07], [0.0, 12.42, 20.05], [3.27, 8.22, 20.05], [3.27, 11.71, 20.47], [6.54, 8.94, 20.47], [1.64, 10.32, 21.92], [4.91, 10.32, 21.92], [3.27, 8.94, 23.36], [0.0, 11.71, 23.36], [6.54, 8.22, 23.79], [3.27, 12.42, 23.79], [3.29, 9.27, 26.56], [0.16, 11.81, 27.0], [6.44, 8.35, 26.95], [3.37, 12.41, 27.62], [4.74, 6.86, 28.27], [1.58, 6.88, 28.23], [6.52, 12.24, 30.62], [3.12, 8.38, 29.43], [3.13, 10.6, 31.88], [6.39, 8.88, 30.34], [6.26, 6.84, 53.83], [1.35, 6.03, 53.01], [6.26, 4.96, 52.41], [1.36, 7.29, 51.49], [6.26, 8.34, 50.85], [1.36, 4.81, 50.22], [6.26, 7.09, 49.28], [1.36, 6.04, 48.66], [6.26, 4.97, 48.06], [1.36, 7.27, 47.07], [6.26, 8.34, 46.47], [1.36, 4.82, 45.87], [6.26, 7.11, 44.88], [1.36, 6.04, 44.28], [6.26, 4.97, 43.69], [1.36, 7.27, 42.7], [6.26, 8.34, 42.1], [1.36, 4.82, 41.5], [6.26, 7.11, 40.51], [1.36, 6.04, 39.91], [6.26, 4.97, 39.31], [1.36, 7.27, 38.33], [6.27, 8.36, 37.69], [1.37, 4.8, 37.18], [6.28, 7.1, 36.15], [1.38, 5.97, 35.59], [6.29, 4.97, 34.96], [1.38, 6.98, 33.93], [6.31, 8.02, 33.34], [1.41, 4.18, 32.31], [6.26, 2.25, 53.83], [1.35, 1.45, 53.01], [6.26, 0.37, 52.41], [1.36, 2.7, 51.49], [6.26, 3.75, 50.85], [1.36, 0.22, 50.22], [6.26, 2.51, 49.28], [1.36, 1.46, 48.66], [6.26, 0.39, 48.06], [1.36, 2.68, 47.07], [6.26, 3.75, 46.47], [1.36, 0.23, 45.87], [6.26, 2.53, 44.88], [1.36, 1.46, 44.28], [6.26, 0.39, 43.69], [1.36, 2.68, 42.7], [6.26, 3.75, 42.1], [1.36, 0.23, 41.5], [6.26, 2.53, 40.51], [1.36, 1.46, 39.91], [6.26, 0.39, 39.31], [1.36, 2.68, 38.33], [6.27, 3.74, 37.76], [1.35, 0.2, 37.18], [6.27, 2.48, 36.23], [1.36, 1.42, 35.63], [6.26, 0.4, 34.92], [1.38, 2.58, 34.07], [6.29, 3.52, 33.36], [1.29, 0.36, 32.45], [6.26, 11.42, 53.83], [1.35, 10.62, 53.01], [6.26, 9.55, 52.41], [1.36, 11.88, 51.49], [6.26, 12.93, 50.85], [1.36, 9.39, 50.22], [6.26, 11.68, 49.28], [1.36, 10.63, 48.66], [6.26, 9.56, 48.06], [1.36, 11.86, 47.07], [6.26, 12.93, 46.47], [1.36, 9.41, 45.87], [6.26, 11.7, 44.88], [1.36, 10.63, 44.28], [6.26, 9.56, 43.69], [1.36, 11.86, 42.7], [6.26, 12.93, 42.1], [1.36, 9.41, 41.5], [6.26, 11.7, 40.51], [1.36, 10.63, 39.91], [6.26, 9.56, 39.31], [1.36, 11.86, 38.33], [6.26, 12.9, 37.74], [1.36, 9.38, 36.95], [6.24, 11.69, 36.15], [1.33, 10.72, 35.41], [6.25, 9.83, 34.54], [1.3, 11.97, 33.74], [6.23, 13.07, 33.04], [1.4, 8.77, 32.37], [2.99, 6.84, 53.83], [4.63, 6.03, 53.01], [2.99, 4.96, 52.41], [4.63, 7.29, 51.49], [2.99, 8.34, 50.85], [4.63, 4.81, 50.22], [2.99, 7.09, 49.28], [4.63, 6.04, 48.66], [2.99, 4.97, 48.06], [4.63, 7.27, 47.07], [2.99, 8.34, 46.47], [4.63, 4.82, 45.87], [2.99, 7.11, 44.88], [4.63, 6.04, 44.28], [2.99, 4.97, 43.69], [4.63, 7.27, 42.7], [2.99, 8.34, 42.1], [4.63, 4.82, 41.5], [2.99, 7.11, 40.51], [4.63, 6.04, 39.91], [2.99, 4.97, 39.31], [4.63, 7.27, 38.33], [3.0, 8.35, 37.68], [4.63, 4.8, 37.18], [3.01, 7.09, 36.15], [4.65, 5.97, 35.58], [3.02, 4.97, 34.86], [4.68, 6.97, 33.92], [3.04, 7.87, 33.21], [4.69, 4.2, 32.37], [2.99, 2.25, 53.83], [4.63, 1.45, 53.01], [2.99, 0.37, 52.41], [4.63, 2.7, 51.49], [2.99, 3.75, 50.85], [4.63, 0.22, 50.22], [2.99, 2.51, 49.28], [4.63, 1.46, 48.66], [2.99, 0.39, 48.06], [4.63, 2.68, 47.07], [2.99, 3.75, 46.47], [4.63, 0.23, 45.87], [2.99, 2.53, 44.88], [4.63, 1.46, 44.28], [2.99, 0.39, 43.69], [4.63, 2.68, 42.7], [2.99, 3.75, 42.1], [4.63, 0.23, 41.5], [2.99, 2.53, 40.51], [4.63, 1.46, 39.91], [2.99, 0.39, 39.31], [4.63, 2.68, 38.33], [2.99, 3.74, 37.76], [4.63, 0.2, 37.18], [3.0, 2.49, 36.23], [4.64, 1.42, 35.63], [3.0, 0.42, 35.03], [4.67, 2.57, 34.08], [3.04, 3.43, 33.31], [4.46, 0.39, 32.38], [2.99, 11.42, 53.83], [4.63, 10.62, 53.01], [2.99, 9.55, 52.41], [4.63, 11.88, 51.49], [2.99, 12.93, 50.85], [4.63, 9.39, 50.22], [2.99, 11.68, 49.28], [4.63, 10.63, 48.66], [2.99, 9.56, 48.06], [4.63, 11.86, 47.07], [2.99, 12.93, 46.47], [4.63, 9.41, 45.87], [2.99, 11.7, 44.88], [4.63, 10.63, 44.28], [2.99, 9.56, 43.69], [4.63, 11.86, 42.7], [2.99, 12.93, 42.1], [4.63, 9.41, 41.5], [2.99, 11.7, 40.51], [4.63, 10.63, 39.91], [2.99, 9.56, 39.31], [4.63, 11.86, 38.33], [2.99, 12.91, 37.74], [4.62, 9.38, 36.95], [2.97, 11.73, 36.14], [4.6, 10.73, 35.4], [2.97, 9.9, 34.55], [4.56, 12.0, 33.75], [2.88, 13.17, 33.23], [4.7, 8.73, 32.33]], "relaxed_positions_A": [[6.54, 5.43, 6.65], [3.27, 1.46, 6.65], [3.27, 4.83, 7.1], [6.54, 2.06, 7.1], [1.64, 3.45, 8.54], [4.91, 3.45, 8.54], [3.27, 2.05, 9.93], [6.54, 4.84, 9.93], [6.54, 1.34, 10.39], [3.27, 5.55, 10.39], [3.27, 2.1, 13.33], [0.0, 4.78, 13.33], [6.54, 1.39, 13.76], [3.27, 5.5, 13.76], [4.91, 6.88, 15.2], [1.64, 6.88, 15.2], [0.0, 5.5, 16.65], [3.27, 1.39, 16.65], [3.27, 4.78, 17.07], [6.54, 2.1, 17.07], [0.0, 5.54, 20.05], [3.27, 1.34, 20.05], [3.27, 4.83, 20.47], [6.54, 2.06, 20.47], [1.64, 3.44, 21.92], [4.91, 3.44, 21.92], [3.27, 2.06, 23.36], [0.0, 4.83, 23.36], [6.54, 1.34, 23.79], [3.27, 5.54, 23.79], [3.25, 1.91, 26.94], [6.46, 4.6, 26.72], [6.54, 1.35, 27.41], [3.18, 5.33, 27.08], [5.14, 13.73, 29.08], [2.11, 13.17, 29.63], [6.44, 5.68, 29.73], [3.8, 1.13, 30.83], [3.13, 5.62, 31.09], [0.56, 2.24, 30.86], [6.54, 12.31, 6.65], [3.27, 8.34, 6.65], [3.27, 11.71, 7.1], [6.54, 8.94, 7.1], [1.64, 10.33, 8.54], [4.91, 10.33, 8.54], [3.27, 8.93, 9.93], [6.54, 11.72, 9.93], [6.54, 8.22, 10.39], [3.27, 12.43, 10.39], [3.27, 8.98, 13.33], [0.0, 11.66, 13.33], [6.54, 8.27, 13.76], [3.27, 12.38, 13.76], [4.91, 13.76, 15.2], [1.64, 13.76, 15.2], [0.0, 12.38, 16.65], [3.27, 8.27, 16.65], [3.27, 11.66, 17.07], [6.54, 8.98, 17.07], [0.0, 12.42, 20.05], [3.27, 8.22, 20.05], [3.27, 11.71, 20.47], [6.54, 8.94, 20.47], [1.64, 10.32, 21.92], [4.91, 10.32, 21.92], [3.27, 8.94, 23.36], [0.0, 11.71, 23.36], [6.54, 8.22, 23.79], [3.27, 12.42, 23.79], [3.26, 9.22, 26.57], [0.13, 11.82, 27.0], [6.46, 8.32, 26.97], [3.38, 12.41, 27.6], [4.76, 6.86, 28.34], [1.57, 6.87, 28.3], [6.5, 12.24, 30.61], [3.15, 8.39, 29.46], [3.16, 10.66, 31.79], [6.41, 8.91, 30.36], [6.27, 6.82, 53.78], [1.36, 6.02, 52.96], [6.26, 4.94, 52.36], [1.36, 7.27, 51.44], [6.27, 8.32, 50.8], [1.36, 4.79, 50.17], [6.27, 7.08, 49.23], [1.36, 6.03, 48.61], [6.27, 4.96, 48.01], [1.36, 7.25, 47.02], [6.27, 8.32, 46.42], [1.36, 4.8, 45.82], [6.27, 7.1, 44.83], [1.36, 6.03, 44.23], [6.27, 4.96, 43.63], [1.36, 7.25, 42.65], [6.27, 8.32, 42.05], [1.36, 4.8, 41.45], [6.27, 7.1, 40.46], [1.36, 6.03, 39.86], [6.27, 4.96, 39.26], [1.36, 7.25, 38.27], [6.27, 8.34, 37.65], [1.37, 4.78, 37.13], [6.29, 7.08, 36.09], [1.39, 5.97, 35.54], [6.31, 4.98, 34.9], [1.39, 7.04, 33.91], [6.33, 8.1, 33.39], [1.37, 4.28, 32.39], [6.27, 2.23, 53.78], [1.36, 1.43, 52.96], [6.26, 0.36, 52.36], [1.36, 2.69, 51.44], [6.27, 3.74, 50.8], [1.36, 0.2, 50.17], [6.27, 2.49, 49.23], [1.36, 1.44, 48.61], [6.27, 0.37, 48.01], [1.36, 2.67, 47.02], [6.27, 3.73, 46.42], [1.36, 0.21, 45.82], [6.27, 2.51, 44.83], [1.36, 1.44, 44.23], [6.27, 0.37, 43.63], [1.36, 2.67, 42.65], [6.27, 3.73, 42.05], [1.36, 0.21, 41.45], [6.27, 2.51, 40.46], [1.36, 1.44, 39.86], [6.27, 0.37, 39.26], [1.36, 2.67, 38.27], [6.27, 3.72, 37.71], [1.35, 0.19, 37.15], [6.27, 2.46, 36.16], [1.36, 1.39, 35.59], [6.25, 0.36, 34.9], [1.35, 2.52, 33.99], [6.25, 3.55, 33.41], [1.28, 0.29, 32.42], [6.27, 11.41, 53.78], [1.36, 10.6, 52.96], [6.26, 9.53, 52.36], [1.36, 11.86, 51.44], [6.27, 12.91, 50.8], [1.36, 9.38, 50.17], [6.27, 11.66, 49.23], [1.36, 10.61, 48.61], [6.27, 9.54, 48.01], [1.36, 11.84, 47.02], [6.27, 12.91, 46.42], [1.36, 9.39, 45.82], [6.27, 11.68, 44.83], [1.36, 10.61, 44.23], [6.27, 9.54, 43.63], [1.36, 11.84, 42.65], [6.27, 12.91, 42.05], [1.36, 9.39, 41.45], [6.27, 11.68, 40.46], [1.36, 10.61, 39.86], [6.27, 9.54, 39.26], [1.36, 11.84, 38.27], [6.26, 12.89, 37.7], [1.37, 9.38, 36.95], [6.24, 11.66, 36.11], [1.33, 10.69, 35.4], [6.24, 9.83, 34.51], [1.28, 11.96, 33.75], [6.2, 13.04, 33.04], [1.42, 8.88, 32.4], [2.99, 6.82, 53.78], [4.63, 6.02, 52.96], [2.99, 4.94, 52.36], [4.63, 7.27, 51.44], [2.99, 8.32, 50.8], [4.63, 4.79, 50.17], [3.0, 7.08, 49.23], [4.63, 6.03, 48.61], [3.0, 4.96, 48.01], [4.63, 7.25, 47.02], [3.0, 8.32, 46.42], [4.63, 4.8, 45.82], [3.0, 7.1, 44.83], [4.63, 6.03, 44.23], [3.0, 4.96, 43.63], [4.63, 7.25, 42.65], [3.0, 8.32, 42.05], [4.63, 4.8, 41.45], [3.0, 7.1, 40.46], [4.63, 6.03, 39.86], [3.0, 4.96, 39.26], [4.63, 7.25, 38.27], [3.0, 8.33, 37.64], [4.63, 4.78, 37.13], [3.02, 7.07, 36.08], [4.66, 5.97, 35.54], [3.02, 4.98, 34.8], [4.71, 7.02, 33.9], [3.06, 7.94, 33.22], [4.66, 4.32, 32.47], [2.99, 2.23, 53.78], [4.63, 1.43, 52.96], [2.99, 0.36, 52.36], [4.63, 2.69, 51.44], [2.99, 3.74, 50.8], [4.63, 0.2, 50.17], [3.0, 2.49, 49.23], [4.63, 1.44, 48.61], [3.0, 0.37, 48.01], [4.63, 2.67, 47.02], [3.0, 3.73, 46.42], [4.63, 0.21, 45.82], [3.0, 2.51, 44.83], [4.63, 1.44, 44.23], [3.0, 0.37, 43.63], [4.63, 2.67, 42.65], [3.0, 3.73, 42.05], [4.63, 0.21, 41.45], [3.0, 2.51, 40.46], [4.63, 1.44, 39.86], [3.0, 0.37, 39.26], [4.63, 2.67, 38.27], [3.0, 3.72, 37.71], [4.63, 0.19, 37.16], [2.99, 2.48, 36.15], [4.64, 1.39, 35.6], [3.01, 0.38, 35.04], [4.66, 2.52, 34.0], [3.01, 3.47, 33.34], [4.43, 0.36, 32.4], [2.99, 11.41, 53.78], [4.63, 10.6, 52.96], [2.99, 9.53, 52.36], [4.63, 11.86, 51.44], [2.99, 12.91, 50.8], [4.63, 9.38, 50.17], [3.0, 11.66, 49.23], [4.63, 10.61, 48.61], [3.0, 9.54, 48.01], [4.63, 11.84, 47.02], [3.0, 12.91, 46.42], [4.63, 9.39, 45.82], [3.0, 11.68, 44.83], [4.63, 10.61, 44.23], [3.0, 9.54, 43.63], [4.63, 11.84, 42.65], [3.0, 12.91, 42.05], [4.63, 9.39, 41.45], [3.0, 11.68, 40.46], [4.63, 10.61, 39.86], [3.0, 9.54, 39.26], [4.63, 11.84, 38.27], [2.99, 12.89, 37.7], [4.62, 9.38, 36.95], [2.96, 11.7, 36.09], [4.58, 10.7, 35.39], [2.97, 9.86, 34.52], [4.52, 11.98, 33.75], [2.84, 13.15, 33.26], [4.72, 8.83, 32.37]], "largest_force_eV_per_A": 0.043}, "notes_on_the_results": {"warnings": ["Alone, the slab of PtO₂ has states deep in its gap, as a face that isn't fully reconstructed does. Its bare levels, the dipole and the work may therefore be far from a real surface's, and so may the line-up where the crystals hardly bond.", "The joined cell has next to no gap in r²SCAN, so the offsets depend on how the states there are filled.", "The joined cell has rearranged, moving an atom of Ba in Ba₂ZnAs₂ by 1.6 Å, and another search could end elsewhere."]}, "run_times": ["structure search with the learned potential PET-MAD and D3 (260 atoms): 914 s on 16 vCPUs (AMD EPYC).", "r²SCAN+rVV10 potentials and edges of a bulk crystal in our DFT code, 2 runs (6 to 10 atoms): 5 to 11 s each on 16 vCPUs (AMD EPYC).", "HSE06 band edges of a bulk crystal in our DFT code, 2 runs (6 to 10 atoms): 6 to 13 s each on 16 vCPUs (AMD EPYC).", "r²SCAN+rVV10 relaxation of a slab in our DFT code, 4 runs (80 to 260 atoms): 165 to 3,732 s each on 16 vCPUs (AMD EPYC).", "r²SCAN+rVV10 single point of a slab in our DFT code, 3 runs (80 to 260 atoms): 91 to 747 s each on 16 vCPUs (AMD EPYC)."]}